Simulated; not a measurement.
{"property": "energy of slip along a plane", "host": "GaN", "host_structure": "wurtzite", "slip": "slip by 1/3[-1 -1 2 3] on (1 1 -2 2)", "series": ["The slip by 1/3[-1 -1 2 3] on (1 1 -2 2) in wurtzite crystals", "Slip in wurtzite GaN"], "definition": "It's the generalised stacking-fault energy: the excess over the perfect crystal, for each unit of area, as the crystal above a plane slips on that below. Its highest value is the unstable fault energy, and isn't a dislocation's Peierls barrier. On the straight path the atoms and the cell relax only along the normal. On the free path they also relax sideways, at right angles to the vector. No atom relaxes along the vector, and the plane keeps its smallest cell, so a lower route may exist. Where the plane has unlike gaps between its layers of atoms, the curve is for one of them, which the structure shows.", "method": "r²SCAN, with plane waves and PAW, in a leaning periodic cell of 64 atoms with no vacuum, and one slip plane in its 22 Å. The learned potential PET-MAD mapped 187 shifts, up to 2.1 Å to either side of the straight path. Its lowest route gave the free path's starts. The plane waves faded out smoothly about a cutoff of 510 eV, with Gaussian smearing of 0.05 eV, and energies are taken to zero width. It was relaxed on 5×5×1 k-points, and its energy is on 9×8×1. The DFT code's search for lower electronic states ran on each final structure, and included magnetic ones. HSE06, PBEsol and LDA repeated the highest points as single points on r²SCAN's structures, at 480, 480 and 480 eV. The structures were scaled by 1.000 for PBEsol and 0.991 for LDA, which brings the pure host to that functional's own volume. HSE06 took the coarser mesh, and its energies add r²SCAN's change from that to the finer one. There is no spin–orbit coupling, and no vibration or temperature. Neighbours are listed out to 2.37 Å, or to 1.22 times the nearest one's distance if that is more.", "known_errors": "The energy of slip hasn't been checked against measurements. Cells half as long again moved six curves' tops by 0.3% on average. A search on a wider grid, with about four times the points, found no lower unbroken path for any of 20 curves drawn at random.", "geometry_r2SCAN": {"vector_in_the_printed_cells_ang": [0.0, 6.084, 0.0], "its_length_ang": 6.084, "gap_between_the_atomic_planes_ang": 1.022}, "straight_path": {"highest_energy_mJ_per_m2": {"r2SCAN": 3331, "HSE06": 3375, "PBEsol": 3202, "LDA": 3410}, "agreement": "The methods agree on the sign. They span 208, or 6% of their mean size.", "its_share_of_the_vector": 0.75, "steepest_slope_r2SCAN_GPa": 37.98, "curve_r2SCAN": {"share_of_the_vector": [0.062, 0.125, 0.188, 0.25, 0.312, 0.375, 0.438, 0.5, 0.562, 0.625, 0.688, 0.75, 0.812, 0.875, 0.938], "energy_mJ_per_m2": [663, 1596, 2264, 2579, 2448, 1897, 1371, 1661, 2344, 2877, 3233, 3331, 3052, 2225, 855], "restoring_stress_GPa": [26.03, 21.54, 13.35, 2.75, -9.71, -17.44, -5.5, 17.4, 16.41, 11.76, 6.53, -1.84, -13.62, -30.41, -37.17], "expansion_along_the_normal_ang": [0.1, 0.23, 0.33, 0.37, 0.32, 0.22, 0.14, 0.18, 0.32, 0.43, 0.51, 0.55, 0.48, 0.3, 0.1], "gap_on_the_mesh_eV": [2.44, 1.74, 1.38, 1.31, 1.39, 1.79, 2.42, 2.28, 1.61, 1.25, 1.16, 1.21, 1.34, 1.72, 2.49], "shortest_distance_across_the_plane_ang": ["Ga–N 1.80", "Ga–N 1.77", "Ga–N 1.77", "Ga–N 1.78", "Ga–N 1.79", "Ga–N 1.82", "Ga–N 1.95", "Ga–N 1.87", "Ga–N 1.81", "Ga–N 1.78", "Ga–N 1.77", "Ga–N 1.77", "Ga–N 1.77", "Ga–N 1.76", "Ga–N 1.78"]}, "at_the_highest_point_r2SCAN": {"on_the_coarser_mesh_mJ_per_m2": 3331, "nearest_inequivalent_atoms": [{"element": "Ga", "height_ang": -2.1, "neighbours_ang": "1 N at 1.924, 1 N at 1.931, 1 N at 1.957, 1 N at 1.988", "bader_charge_e": 1.66}, {"element": "N", "height_ang": -1.12, "neighbours_ang": "1 Ga at 1.924, 2 Ga at 1.931", "bader_charge_e": -1.66}, {"element": "Ga", "height_ang": -0.88, "neighbours_ang": "1 N at 1.769, 1 N at 1.873, 1 N at 1.931", "bader_charge_e": 1.51}, {"element": "N", "height_ang": 0.88, "neighbours_ang": "1 Ga at 1.769, 1 Ga at 1.845, 1 Ga at 1.930", "bader_charge_e": -1.58}, {"element": "Ga", "height_ang": 1.11, "neighbours_ang": "2 N at 1.928, 1 N at 1.934", "bader_charge_e": 1.63}, {"element": "N", "height_ang": 2.09, "neighbours_ang": "1 Ga at 1.926, 1 Ga at 1.934, 1 Ga at 1.951, 1 Ga at 1.970", "bader_charge_e": -1.63}], "cell_ang": [[5.514, 0.0, 0.0], [0.0, 6.084, 0.0], [0.0, -2.682, 22.252]], "atoms_ang": ["N 3.676 1.665 0.612", "N 4.595 4.707 0.612", "Ga 0.919 5.251 0.942", "Ga 1.838 2.209 0.942", "N 0.919 0.832 1.969", "N 1.838 3.874 1.969", "Ga 3.676 4.418 2.297", "Ga 4.595 1.376 2.297", "N 3.676 -0.001 3.324", "N 4.595 3.041 3.324", "Ga 0.919 3.585 3.659", "Ga 1.838 0.543 3.659", "N 0.919 5.250 4.684", "N 1.838 2.208 4.684", "Ga 3.676 2.752 5.005", "Ga 4.595 -0.290 5.005", "N 3.676 4.417 6.035", "N 4.595 1.375 6.035", "Ga 0.919 1.919 6.382", "Ga 1.838 4.961 6.382", "N 0.919 3.584 7.399", "N 1.838 0.542 7.399", "Ga 3.676 1.086 7.700", "Ga 4.595 4.128 7.700", "N 3.676 2.751 8.747", "N 4.595 -0.291 8.747", "Ga 0.919 0.253 9.139", "Ga 1.838 3.295 9.139", "N 0.919 1.918 10.118", "N 1.838 -1.124 10.118", "Ga 3.676 -0.580 10.354", "Ga 4.595 2.462 10.354", "N 3.676 -0.436 12.117", "N 4.595 2.606 12.117", "Ga 0.919 3.150 12.345", "Ga 1.838 0.108 12.345", "N 0.919 -1.269 13.330", "N 1.838 1.773 13.330", "Ga 3.676 2.317 13.690", "Ga 4.595 -0.725 13.690", "N 3.676 3.982 14.743", "N 4.595 0.940 14.743", "Ga 0.919 1.484 15.048", "Ga 1.838 -1.558 15.048", "N 0.919 3.148 16.069", "N 1.838 0.107 16.069", "Ga 3.676 0.651 16.414", "Ga 4.595 3.693 16.414", "N 3.676 2.315 17.444", "N 4.595 -0.726 17.444", "Ga 0.919 -0.182 17.763", "Ga 1.838 2.860 17.763", "N 0.919 1.482 18.790", "N 1.838 -1.559 18.790", "Ga 3.676 -1.015 19.126", "Ga 4.595 2.027 19.126", "N 3.676 0.649 20.152", "N 4.595 -2.392 20.152", "Ga 0.919 -1.848 20.479", "Ga 1.838 1.194 20.479", "N 0.919 -0.184 21.506", "N 1.838 2.858 21.506", "Ga 3.676 3.403 21.837", "Ga 4.595 0.361 21.837"]}}, "free_path": {"highest_energy_mJ_per_m2": {"r2SCAN": 3246, "HSE06": 3275, "PBEsol": 3130, "LDA": 3344}, "agreement": "The methods agree on the sign. They span 214, or 7% of their mean size.", "its_share_of_the_vector": 0.73, "curve_r2SCAN": {"share_of_the_vector": [0.062, 0.125, 0.188, 0.25, 0.312, 0.375, 0.438, 0.5, 0.562, 0.625, 0.688, 0.73, 0.75, 0.812, 0.875, 0.938], "energy_mJ_per_m2": [615, 1516, 2190, 2513, 2402, 1870, 1225, 1374, 2241, 2822, 3169, 3246, 3231, 2957, 2175, 844], "restoring_stress_GPa": [24.49, 21.32, 13.66, 2.95, -8.84, -17.84, -12.05, 20.87, 19.48, 11.98, 5.77, 0.09, -2.59, -12.58, -29.32, -36.65], "expansion_along_the_normal_ang": [0.08, 0.2, 0.3, 0.36, 0.33, 0.24, 0.16, 0.19, 0.32, 0.42, 0.51, 0.56, 0.56, 0.49, 0.29, 0.1], "move_to_the_side_ang": [0.0, 0.0, 0.0, 0.0, 0.0, 0.0, 0.0, 0.0, 0.0, 0.0, 0.0, 0.0, 0.0, 0.0, 0.0, 0.0], "gap_on_the_mesh_eV": [2.52, 1.9, 1.54, 1.5, 1.56, 1.85, 2.49, 2.46, 1.62, 1.24, 1.22, 1.33, 1.38, 1.5, 1.72, 2.48], "shortest_distance_across_the_plane_ang": ["Ga–N 1.83", "Ga–N 1.80", "Ga–N 1.79", "Ga–N 1.79", "Ga–N 1.80", "Ga–N 1.81", "Ga–N 1.87", "Ga–N 1.84", "Ga–N 1.79", "Ga–N 1.78", "Ga–N 1.78", "Ga–N 1.78", "Ga–N 1.78", "Ga–N 1.78", "Ga–N 1.76", "Ga–N 1.78"]}, "at_the_highest_point_r2SCAN": {"on_the_coarser_mesh_mJ_per_m2": 3246, "nearest_inequivalent_atoms": [{"element": "Ga", "height_ang": -2.08, "neighbours_ang": "1 N at 1.889, 1 N at 1.937, 2 N at 1.976", "bader_charge_e": 1.66}, {"element": "N", "height_ang": -1.1, "neighbours_ang": "1 Ga at 1.889, 1 Ga at 1.902, 1 Ga at 1.937", "bader_charge_e": -1.65}, {"element": "Ga", "height_ang": -0.89, "neighbours_ang": "1 N at 1.783, 1 N at 1.888, 1 N at 1.902", "bader_charge_e": 1.52}, {"element": "N", "height_ang": 0.89, "neighbours_ang": "1 Ga at 1.783, 1 Ga at 1.855, 1 Ga at 1.870", "bader_charge_e": -1.59}, {"element": "Ga", "height_ang": 1.19, "neighbours_ang": "1 N at 1.870, 1 N at 1.919, 1 N at 1.929", "bader_charge_e": 1.64}, {"element": "N", "height_ang": 2.14, "neighbours_ang": "1 Ga at 1.919, 1 Ga at 1.929, 1 Ga at 1.951, 1 Ga at 1.967", "bader_charge_e": -1.63}], "cell_ang": [[5.514, 0.0, 0.0], [0.0, 6.084, 0.0], [0.0, -2.803, 22.262]], "atoms_ang": ["N 3.673 1.665 0.613", "N 4.592 4.707 0.613", "Ga 0.916 5.251 0.942", "Ga 1.835 2.209 0.943", "N 0.916 0.832 1.969", "N 1.834 3.874 1.969", "Ga 3.672 4.418 2.299", "Ga 4.592 1.376 2.299", "N 3.673 -0.001 3.327", "N 4.592 3.041 3.327", "Ga 0.916 3.585 3.657", "Ga 1.834 0.543 3.657", "N 0.917 5.250 4.683", "N 1.833 2.208 4.683", "Ga 3.670 2.752 5.010", "Ga 4.595 -0.290 5.010", "N 3.674 4.417 6.041", "N 4.590 1.375 6.041", "Ga 0.918 1.919 6.377", "Ga 1.833 4.961 6.377", "N 0.925 3.584 7.394", "N 1.826 0.542 7.394", "Ga 3.653 1.086 7.708", "Ga 4.611 4.128 7.708", "N 3.677 2.751 8.761", "N 4.587 -0.291 8.761", "Ga 0.934 0.253 9.135", "Ga 1.817 3.295 9.135", "N 0.984 1.918 10.124", "N 1.766 -1.124 10.125", "Ga 3.577 -0.580 10.329", "Ga 4.688 2.462 10.329", "N 3.664 -0.558 12.110", "N 4.601 2.484 12.110", "Ga 0.850 3.028 12.408", "Ga 1.901 -0.014 12.408", "N 0.941 -1.391 13.358", "N 1.810 1.651 13.358", "Ga 3.655 2.195 13.680", "Ga 4.610 -0.847 13.680", "N 3.685 3.860 14.740", "N 4.580 0.818 14.740", "Ga 0.889 1.362 15.072", "Ga 1.862 -1.680 15.072", "N 0.922 3.027 16.084", "N 1.829 -0.015 16.084", "Ga 3.673 0.529 16.419", "Ga 4.593 3.571 16.419", "N 3.675 2.194 17.451", "N 4.590 -0.848 17.451", "Ga 0.912 -0.304 17.777", "Ga 1.838 2.738 17.777", "N 0.917 1.361 18.802", "N 1.834 -1.681 18.802", "Ga 3.673 -1.137 19.135", "Ga 4.592 1.905 19.135", "N 3.673 0.528 20.162", "N 4.592 -2.514 20.162", "Ga 0.915 -1.970 20.490", "Ga 1.835 1.072 20.490", "N 0.916 -0.305 21.517", "N 1.835 2.737 21.517", "Ga 3.673 3.281 21.848", "Ga 4.592 0.239 21.848"]}}, "perfect_crystal_r2SCAN": {"space_group": "P6_3mc (186)", "unstrained_cell_to_which_the_indices_refer": {"a_ang": 3.184, "b_ang": 3.184, "c_ang": 5.184, "alpha": 90.0, "beta": 90.0, "gamma": 120.0}, "bulk_modulus_at_fixed_shape_and_sites_GPa": 197, "unstrained_gap_eV": 2.37, "atoms": [{"element": "N", "neighbours_ang": "3 Ga at 1.946, 1 Ga at 1.953", "bader_charge_e": -1.67}, {"element": "Ga", "neighbours_ang": "3 N at 1.946, 1 N at 1.953", "bader_charge_e": 1.67}]}, "run_times": ["r²SCAN relaxation of the perfect crystal, in the DFT code (4 atoms): 12 s on 8 vCPUs (AMD EPYC).", "a search of paths of slip on the learned potential PET-MAD (40 atoms): 50 s on 16 vCPUs (Intel Xeon).", "r²SCAN single points of the perfect crystal, in the DFT code (64 atoms): 165 s on 8 vCPUs (AMD EPYC).", "r²SCAN relaxations and single points along a slip, in the DFT code, 31 runs (64 atoms): 116 to 242 s each on 16 vCPUs (AMD EPYC).", "HSE06 single points on r²SCAN's structures, in the DFT code (64 atoms): 635 s on 16 vCPUs (AMD EPYC).", "PBEsol search for the perfect crystal's volume, in the DFT code (4 atoms): 4 s on 8 vCPUs (AMD EPYC).", "PBEsol single points on r²SCAN's structures, in the DFT code (64 atoms): 296 s on 16 vCPUs (AMD EPYC).", "LDA search for the perfect crystal's volume, in the DFT code (4 atoms): 4 s on 8 vCPUs (AMD EPYC).", "LDA single points on r²SCAN's structures, in the DFT code (64 atoms): 204 s on 16 vCPUs (AMD EPYC)."]}